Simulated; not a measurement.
{"material": "Pm-3m SrTiO₃(110) on R-3m GaGeTe(0001)", "family": "junctions of semiconductors and insulators", "design": {"substrate": "GaGeTe", "film": "SrTiO3", "fit": 1}, "method": "One abrupt interface between two stoichiometric slabs in vacuum, at 0 K, with the film strained to the substrate. Each crystal was relaxed beforehand in r²SCAN+rVV10 in VASP. The learned potential PET-MAD ranked its faces and endings, and with D3 chose the arrangement, and but for a ferromagnet set the film's thinning and inner displacements and each slab's far face, which DFT holds as they are. r²SCAN+rVV10 in our DFT code (PAW, 480 eV, dipole correction) relaxed up to 6 Å on each side of the interface, and the same atoms of each slab alone, for up to three pairs of endings. The values are those of the pair with the highest work of separation less what its two cuts cost in the potential. Band edges are those of the unstrained bulk crystals in HSE06, plus any spin–orbit shift from r²SCAN in VASP, lined up by the atoms' potentials in each slab's middle, and followed to the interface along any field there.", "check_against_measurements": {"summary": "The valence offsets were compared with published measurements on 103 pairs, whatever face was measured, and the conduction offsets on 40, many of them derived from measured gaps. They were 0.91 and 0.93 eV off (root mean square). Half of the valence offsets were within 0.38 eV, but 19 missed by over 1 eV, and the worst by 3.9 eV. Sorted afterwards, those with a face that is said to be made neutral by a partly filled plane, or with a warning of a field, did no better than predicting no change, and those with a gap of over 6 eV were about 1.2 eV off. The work and the dipole are unchecked. About a fifth of the library was added after this comparison: most of its magnets, ordered alloys and semimetals, every crystal of over 24 atoms, and those with Pr, Nd or a noble gas.", "properties": {"valence offset": {"bar": "missed, with a mean error in a change of 0.92 eV, against a bar of 0.35 and 1.76 for predicting no change", "least_change_taken_as_resolved": "0.95 eV"}, "conduction offset": {"bar": "missed, with a mean error in a change of 0.70 eV, against a bar of 0.35 and 1.42 for predicting no change", "least_change_taken_as_resolved": "0.95 eV"}}}, "known_limit": "An outer plane is only partly filled on SrTiO₃(110) (which keeps O of a plane of O₂). Such a face's bare levels may be far from a real surface's, and so may the line-up where the crystals hardly bond. The comparison with measurements didn't count these among its partly filled polar planes. Our DFT code often warns that a k-mesh, which is shifted off Γ, lacks the crystal's symmetry. For 107 bulk crystals with that warning, the HSE06 gaps were within 0.1 eV of VASP's. Its effect on the slabs is untested.", "warnings": ["Spin–orbit coupling may close or invert GaGeTe's gap, which these edges don't allow for, so they may be out by a few tenths of an eV.", "Nothing tests whether the two crystals would react, or whether this interface could be grown. Other faces, endings or oxygen contents can give very different values."], "substrate": {"formula": "GaGeTe", "space_group": "R-3m", "lattice_lengths_A": [4.054, 4.054, 35.182], "face": "(0001)", "cells_in_the_ending": 1, "outer_planes_before_relaxing": "Te, Ga at 1.3 Å", "hse06_gap_eV": 0.8, "spin_orbit_coupling_included": true, "bare_ionisation_energy_eV": 4.61, "bare_electron_affinity_eV": 3.81}, "film": {"formula": "SrTiO3", "space_group": "Pm-3m", "lattice_lengths_A": [3.902, 3.902, 3.902], "face": "(110)", "cells_in_the_ending": 1, "outer_planes_before_relaxing": "O, SrTiO at 1.4 Å, O₂ at 2.8 Å", "hse06_gap_eV": 3.34, "spin_orbit_coupling_included": true, "bare_ionisation_energy_eV": 7.04, "bare_electron_affinity_eV": 3.71}, "fit": "4 cells of SrTiO₃(110) on 6 of GaGeTe(0001), with [001] along [1-210], in 85.4 Å² and 212 atoms; the film is strained by +3.9% and −4.6% in the plane and +0.6% along its normal", "values": {"valence_offset_eV": -2.31, "conduction_offset_eV": 0.22, "work_of_separation_J_per_m2": 0.28, "shortest_distance_across_A": 3.03, "interface_dipole_eV": 0.12, "alignment": "straddling (type I), with the lower conduction edge in GaGeTe and the higher valence edge in GaGeTe"}, "standard_errors": {}, "definitions": {"valence_offset_eV": "The film's valence edge less the substrate's.", "conduction_offset_eV": "The film's conduction edge less the substrate's.", "work_of_separation_J_per_m2": "The energy to part the interface into two relaxed slabs, with the film still strained.", "shortest_distance_across_A": "The shortest distance between an atom of the substrate and one of the film.", "interface_dipole_eV": "How far joining raises the film's levels against the substrate's, from where a common vacuum level puts them."}, "search": ["the learned potential PET-MAD, with D3's dispersion, relaxed 32 placings, and has a work of separation of 0.32 J/m² for this one", "GaGeTe ends, before relaxing and in one cell of its face, in Te, Ga at 1.3 Å", "SrTiO₃ ends, before relaxing and in one cell of its face, in O, SrTiO at 1.4 Å, O₂ at 2.8 Å"], "other_endings": [], "bonding": "shortest distance across 3.03 Å (O–Te, the film's atom first); contacts within 1.17 times their covalent radii and 0.7 Å of both atoms' shortest: Sr–Te 2.3 per nm² at 3.81–3.87 Å", "structure": {"cell_A": [[4.054, 0.0, 0.0], [0.0, 21.064, 0.0], [0.0, 0.0, 56.0]], "symbols": "Te Ga Ge Ge Ga Te Te Ga Ge Ge Ga Te Te Ga Ge Ge Ga Te Te Ga Ge Ge Ga Te Te Ga Ge Ge Ga Te Te Ga Ge Ge Ga Te Te Ga Ge Ge Ga Te Te Ga Ge Ge Ga Te Te Ga Ge Ge Ga Te Te Ga Ge Ge Ga Te Te Ga Ge Ge Ga Te Te Ga Ge Ge Ga Te O Sr Ti O O O Sr Ti O O O Sr Ti O O O Sr Ti O O O Sr Ti O O O Sr Ti O O O Sr Ti O O O Sr Ti O O O Sr Ti O O O Sr Ti O O O Sr Ti O O O Sr Ti O O O Sr Ti O O O Sr Ti O O O Sr Ti O O O Sr Ti O O O Sr Ti O O O Sr Ti O O O Sr Ti O O O Sr Ti O O O Sr Ti O O O Sr Ti O O O Sr Ti O O O Sr Ti O O O Sr Ti O O O Sr Ti O O O Sr Ti O O O Sr Ti O O", "substrate_atoms": 72, "positions_from_the_learned_potential_A": [[0.01, 0.0, 7.35], [2.03, 1.17, 8.6], [2.03, 1.17, 11.03], [0.0, 2.34, 11.84], [4.05, 2.34, 14.26], [2.03, 3.51, 15.52], [0.0, 2.34, 19.09], [2.03, 3.51, 20.35], [2.03, 3.51, 22.77], [2.02, 1.17, 23.57], [1.97, 1.2, 25.99], [3.97, 2.35, 27.22], [2.03, 3.51, 7.35], [0.01, 4.68, 8.6], [0.0, 4.68, 11.03], [2.03, 5.85, 11.84], [2.03, 5.85, 14.26], [4.05, 7.02, 15.52], [2.03, 5.85, 19.09], [-0.0, 7.02, 20.35], [4.05, 7.02, 22.77], [0.0, 4.68, 23.57], [4.03, 4.68, 25.99], [2.01, 5.82, 27.28], [0.01, 7.02, 7.35], [2.03, 8.19, 8.6], [2.03, 8.19, 11.03], [0.0, 9.36, 11.84], [4.05, 9.36, 14.26], [2.03, 10.53, 15.52], [0.0, 9.36, 19.09], [2.03, 10.53, 20.35], [2.03, 10.53, 22.77], [2.03, 8.19, 23.61], [2.02, 8.18, 26.06], [4.04, 9.4, 27.27], [2.03, 10.53, 7.35], [0.01, 11.71, 8.6], [0.0, 11.7, 11.03], [2.03, 12.87, 11.84], [2.03, 12.87, 14.26], [4.05, 14.04, 15.52], [2.03, 12.87, 19.09], [-0.0, 14.04, 20.35], [4.05, 14.04, 22.77], [0.01, 11.7, 23.56], [0.05, 11.72, 25.97], [2.1, 12.88, 27.19], [0.01, 14.05, 7.35], [2.03, 15.22, 8.6], [2.03, 15.21, 11.03], [-0.0, 16.38, 11.84], [4.05, 16.38, 14.26], [2.03, 17.55, 15.52], [-0.0, 16.38, 19.09], [2.03, 17.55, 20.35], [2.03, 17.55, 22.77], [2.03, 15.22, 23.57], [2.05, 15.23, 25.99], [0.0, 16.36, 27.28], [2.03, 17.56, 7.35], [0.01, 18.73, 8.6], [0.0, 18.72, 11.03], [2.03, 19.89, 11.84], [2.03, 19.89, 14.26], [4.05, 21.06, 15.52], [2.03, 19.89, 19.09], [-0.0, 0.0, 20.35], [4.05, 21.06, 22.77], [4.05, 18.72, 23.61], [4.05, 18.72, 26.06], [2.02, 19.94, 27.28], [1.16, 18.11, 48.65], [3.21, 13.93, 47.65], [1.24, 16.75, 47.55], [3.16, 16.46, 47.63], [1.13, 15.01, 46.43], [1.17, 17.67, 46.01], [3.24, 16.61, 44.78], [1.27, 14.0, 44.87], [3.15, 13.97, 44.85], [1.15, 17.92, 43.46], [1.15, 15.29, 43.46], [3.18, 13.97, 42.07], [1.15, 16.6, 42.07], [3.18, 16.6, 42.07], [1.15, 15.29, 40.68], [1.15, 17.92, 40.68], [3.18, 16.6, 39.3], [1.15, 13.97, 39.3], [3.18, 13.97, 39.3], [1.15, 17.92, 37.91], [1.15, 15.29, 37.91], [3.18, 13.97, 36.52], [1.15, 16.6, 36.52], [3.18, 16.6, 36.52], [1.15, 15.37, 35.01], [1.18, 18.01, 35.25], [3.13, 16.6, 33.84], [1.04, 13.98, 33.73], [3.22, 13.94, 33.74], [1.14, 17.59, 32.66], [1.17, 14.91, 32.11], [3.14, 13.89, 30.92], [1.06, 16.68, 31.11], [3.21, 16.43, 31.06], [1.17, 18.0, 29.95], [1.16, 2.32, 48.65], [3.21, 19.2, 47.65], [1.24, 0.95, 47.55], [3.16, 0.66, 47.63], [1.13, 20.28, 46.43], [1.17, 1.87, 46.01], [3.24, 0.81, 44.78], [1.27, 19.26, 44.87], [3.15, 19.24, 44.85], [1.15, 2.12, 43.46], [1.15, 20.55, 43.46], [3.18, 19.24, 42.07], [1.15, 0.81, 42.07], [3.18, 0.81, 42.07], [1.15, 20.55, 40.68], [1.15, 2.12, 40.68], [3.18, 0.81, 39.3], [1.15, 19.24, 39.3], [3.18, 19.24, 39.3], [1.15, 2.12, 37.91], [1.15, 20.55, 37.91], [3.18, 19.24, 36.52], [1.15, 0.81, 36.52], [3.18, 0.81, 36.52], [1.16, 20.64, 35.01], [1.18, 2.22, 35.25], [3.14, 0.8, 33.85], [1.05, 19.24, 33.72], [3.23, 19.22, 33.73], [1.16, 1.78, 32.67], [1.21, 20.18, 32.09], [3.17, 19.15, 30.87], [1.09, 0.88, 31.12], [3.26, 0.63, 31.04], [1.24, 2.22, 29.99], [1.16, 7.58, 48.65], [3.21, 3.4, 47.65], [1.24, 6.22, 47.55], [3.16, 5.93, 47.63], [1.13, 4.48, 46.43], [1.17, 7.13, 46.01], [3.24, 6.08, 44.78], [1.27, 3.47, 44.87], [3.15, 3.44, 44.85], [1.15, 7.39, 43.46], [1.15, 4.76, 43.46], [3.18, 3.44, 42.07], [1.15, 6.07, 42.07], [3.18, 6.07, 42.07], [1.15, 4.76, 40.68], [1.15, 7.39, 40.68], [3.18, 6.07, 39.3], [1.15, 3.44, 39.3], [3.18, 3.44, 39.3], [1.15, 7.39, 37.91], [1.15, 4.76, 37.91], [3.18, 3.44, 36.52], [1.15, 6.07, 36.52], [3.18, 6.07, 36.52], [1.17, 4.84, 35.01], [1.12, 7.48, 35.25], [3.15, 6.06, 33.84], [1.06, 3.45, 33.72], [3.23, 3.41, 33.73], [1.12, 7.05, 32.66], [1.21, 4.39, 32.1], [3.19, 3.35, 30.91], [1.06, 6.15, 31.1], [3.23, 5.9, 31.03], [1.17, 7.5, 29.97], [1.16, 12.85, 48.65], [3.21, 8.67, 47.65], [1.24, 11.49, 47.55], [3.16, 11.2, 47.63], [1.13, 9.75, 46.43], [1.17, 12.4, 46.01], [3.24, 11.34, 44.78], [1.27, 8.73, 44.87], [3.15, 8.71, 44.85], [1.15, 12.65, 43.46], [1.15, 10.02, 43.46], [3.18, 8.7, 42.07], [1.15, 11.34, 42.07], [3.18, 11.34, 42.07], [1.15, 10.02, 40.68], [1.15, 12.65, 40.68], [3.18, 11.34, 39.3], [1.15, 8.7, 39.3], [3.18, 8.7, 39.3], [1.15, 12.65, 37.91], [1.15, 10.02, 37.91], [3.18, 8.7, 36.52], [1.15, 11.34, 36.52], [3.18, 11.34, 36.52], [1.12, 10.1, 35.01], [1.17, 12.75, 35.26], [3.18, 11.32, 33.85], [1.23, 8.71, 33.72], [3.11, 8.68, 33.73], [1.15, 12.31, 32.69], [1.07, 9.65, 32.1], [3.16, 8.63, 30.88], [1.2, 11.42, 31.13], [3.09, 11.17, 31.05], [1.05, 12.77, 30.02]], "relaxed_positions_A": [[0.01, 0.0, 7.35], [2.03, 1.17, 8.6], [2.03, 1.17, 11.03], [0.0, 2.34, 11.84], [4.05, 2.34, 14.26], [2.03, 3.51, 15.52], [0.0, 2.34, 19.09], [2.03, 3.51, 20.35], [2.03, 3.51, 22.77], [2.02, 1.17, 23.56], [1.97, 1.2, 25.98], [3.98, 2.36, 27.22], [2.03, 3.51, 7.35], [0.01, 4.68, 8.6], [0.0, 4.68, 11.03], [2.03, 5.85, 11.84], [2.03, 5.85, 14.26], [4.05, 7.02, 15.52], [2.03, 5.85, 19.09], [0.0, 7.02, 20.35], [4.05, 7.02, 22.77], [0.0, 4.69, 23.56], [4.03, 4.69, 25.97], [2.02, 5.82, 27.27], [0.01, 7.02, 7.35], [2.03, 8.19, 8.6], [2.03, 8.19, 11.03], [0.0, 9.36, 11.84], [4.05, 9.36, 14.26], [2.03, 10.53, 15.52], [0.0, 9.36, 19.09], [2.03, 10.53, 20.35], [2.03, 10.53, 22.77], [2.03, 8.19, 23.6], [2.02, 8.18, 26.05], [4.05, 9.4, 27.28], [2.03, 10.53, 7.35], [0.01, 11.71, 8.6], [0.0, 11.7, 11.03], [2.03, 12.87, 11.84], [2.03, 12.87, 14.26], [4.05, 14.04, 15.52], [2.03, 12.87, 19.09], [0.0, 14.04, 20.35], [4.05, 14.04, 22.77], [0.01, 11.7, 23.55], [0.06, 11.73, 25.96], [2.11, 12.89, 27.19], [0.01, 14.05, 7.35], [2.03, 15.22, 8.6], [2.03, 15.21, 11.03], [0.0, 16.38, 11.84], [4.05, 16.38, 14.26], [2.03, 17.55, 15.52], [0.0, 16.38, 19.09], [2.03, 17.55, 20.35], [2.03, 17.55, 22.77], [2.03, 15.22, 23.55], [2.05, 15.23, 25.97], [0.01, 16.36, 27.27], [2.03, 17.56, 7.35], [0.01, 18.73, 8.6], [0.0, 18.72, 11.03], [2.03, 19.89, 11.84], [2.03, 19.89, 14.26], [4.05, 21.06, 15.52], [2.03, 19.89, 19.09], [0.0, 0.0, 20.35], [4.05, 21.06, 22.77], [4.05, 18.72, 23.6], [4.05, 18.72, 26.05], [2.02, 19.95, 27.29], [1.16, 18.11, 48.65], [3.21, 13.93, 47.65], [1.23, 16.75, 47.55], [3.16, 16.45, 47.63], [1.13, 15.01, 46.43], [1.17, 17.66, 46.01], [3.24, 16.6, 44.78], [1.27, 13.99, 44.87], [3.15, 13.97, 44.85], [1.15, 17.91, 43.46], [1.15, 15.28, 43.46], [3.17, 13.96, 42.07], [1.15, 16.6, 42.07], [3.17, 16.6, 42.07], [1.15, 15.28, 40.68], [1.15, 17.91, 40.68], [3.17, 16.6, 39.3], [1.15, 13.96, 39.3], [3.17, 13.96, 39.3], [1.15, 17.91, 37.91], [1.15, 15.28, 37.91], [3.17, 13.96, 36.52], [1.15, 16.6, 36.52], [3.17, 16.6, 36.52], [1.16, 15.36, 35.02], [1.18, 18.01, 35.25], [3.13, 16.59, 33.83], [1.04, 13.97, 33.73], [3.22, 13.94, 33.75], [1.14, 17.59, 32.66], [1.17, 14.92, 32.12], [3.14, 13.89, 30.94], [1.08, 16.69, 31.11], [3.2, 16.44, 31.06], [1.16, 18.03, 29.97], [1.16, 2.31, 48.65], [3.21, 19.19, 47.65], [1.23, 0.95, 47.55], [3.16, 0.66, 47.63], [1.13, 20.27, 46.43], [1.17, 1.86, 46.01], [3.24, 0.8, 44.78], [1.27, 19.26, 44.87], [3.15, 19.23, 44.85], [1.15, 2.12, 43.46], [1.15, 20.55, 43.46], [3.17, 19.23, 42.07], [1.15, 0.8, 42.07], [3.17, 0.8, 42.07], [1.15, 20.55, 40.68], [1.15, 2.12, 40.68], [3.17, 0.8, 39.3], [1.15, 19.23, 39.3], [3.17, 19.23, 39.3], [1.15, 2.12, 37.91], [1.15, 20.55, 37.91], [3.17, 19.23, 36.52], [1.15, 0.8, 36.52], [3.17, 0.8, 36.52], [1.16, 20.63, 35.02], [1.18, 2.21, 35.25], [3.14, 0.79, 33.84], [1.04, 19.24, 33.72], [3.23, 19.21, 33.74], [1.16, 1.78, 32.67], [1.21, 20.18, 32.11], [3.17, 19.15, 30.9], [1.11, 0.88, 31.11], [3.25, 0.63, 31.04], [1.23, 2.24, 30.0], [1.16, 7.58, 48.65], [3.21, 3.4, 47.65], [1.23, 6.21, 47.55], [3.16, 5.92, 47.63], [1.13, 4.47, 46.43], [1.17, 7.13, 46.01], [3.24, 6.07, 44.78], [1.27, 3.46, 44.87], [3.15, 3.44, 44.85], [1.15, 7.38, 43.46], [1.15, 4.75, 43.46], [3.17, 3.43, 42.07], [1.15, 6.07, 42.07], [3.17, 6.07, 42.07], [1.15, 4.75, 40.68], [1.15, 7.38, 40.68], [3.17, 6.07, 39.3], [1.15, 3.43, 39.3], [3.17, 3.43, 39.3], [1.15, 7.38, 37.91], [1.15, 4.75, 37.91], [3.17, 3.43, 36.52], [1.15, 6.07, 36.52], [3.17, 6.07, 36.52], [1.17, 4.83, 35.02], [1.11, 7.47, 35.25], [3.16, 6.05, 33.83], [1.05, 3.44, 33.72], [3.23, 3.41, 33.74], [1.12, 7.05, 32.66], [1.2, 4.4, 32.12], [3.19, 3.35, 30.92], [1.08, 6.16, 31.09], [3.22, 5.9, 31.03], [1.16, 7.53, 29.98], [1.16, 12.84, 48.65], [3.21, 8.66, 47.65], [1.23, 11.48, 47.55], [3.16, 11.19, 47.63], [1.13, 9.74, 46.43], [1.17, 12.39, 46.01], [3.24, 11.34, 44.78], [1.27, 8.73, 44.87], [3.15, 8.7, 44.85], [1.15, 12.65, 43.46], [1.15, 10.01, 43.46], [3.17, 8.7, 42.07], [1.15, 11.33, 42.07], [3.17, 11.33, 42.07], [1.15, 10.01, 40.68], [1.15, 12.65, 40.68], [3.17, 11.33, 39.3], [1.15, 8.7, 39.3], [3.17, 8.7, 39.3], [1.15, 12.65, 37.91], [1.15, 10.01, 37.91], [3.17, 8.7, 36.52], [1.15, 11.33, 36.52], [3.17, 11.33, 36.52], [1.12, 10.09, 35.02], [1.17, 12.74, 35.26], [3.18, 11.31, 33.84], [1.23, 8.7, 33.72], [3.11, 8.67, 33.74], [1.16, 12.31, 32.69], [1.08, 9.66, 32.12], [3.16, 8.63, 30.91], [1.19, 11.42, 31.13], [3.1, 11.17, 31.05], [1.06, 12.79, 30.03]], "largest_force_eV_per_A": 0.063}, "run_times": ["structure search with the learned potential PET-MAD and D3 (212 atoms): 731 s on 16 vCPUs (AMD EPYC).", "r²SCAN+rVV10 potentials and edges of a bulk crystal in our DFT code, 2 runs (5 to 6 atoms): 4 to 5 s each on 16 vCPUs (AMD EPYC).", "HSE06 band edges of a bulk crystal in our DFT code, 2 runs (5 to 6 atoms): 5 to 15 s each on 16 vCPUs (AMD EPYC, Intel Xeon).", "r²SCAN+rVV10 relaxation of a slab in our DFT code, 3 runs (72 to 212 atoms): 57 to 1,119 s each on 16 vCPUs (AMD EPYC, Intel Xeon).", "r²SCAN+rVV10 single point of a slab in our DFT code (212 atoms): 464 s on 60 vCPUs (AMD EPYC).", "r²SCAN+rVV10 single point of a slab in our DFT code, 2 runs (72 to 140 atoms): 89 to 225 s each on 16 vCPUs (AMD EPYC)."]}